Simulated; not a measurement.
{"material": "amorphous Si₅₆Al₂₅Y₁₉ oxynitride with 24% N", "family": "silicate, aluminate and oxynitride glasses", "design": {"Al": 25, "Mg": 0, "Sr": 0, "La": 0, "Y": 19, "Sc": 0, "Ta": 0, "Ti": 0, "nitrogen": 24}, "nominal_atomic_percent": {"Si": 21.63, "Al": 9.65, "Y": 7.34, "O": 46.65, "N": 14.73}, "method": "One small cell of this glass, which a learned potential quenched from the melt. r²SCAN in the DFT code relaxed the atoms without spin, in a cell whose volume the potential had set, and HSE06 was run on the result. A gap lies between a cell's highest filled and lowest empty levels at Γ, so tail and defect states count. The formation energy is from the elements' crystals and O₂ and N₂ molecules, with no correction. The quench is many orders of magnitude faster than any real melt's, and the glass has no hydrogen or pores, so a deposited film may be denser or lighter. This composition may crystallise, unmix or lose nitrogen when it is really melted.", "check_against_measurements": "None of these values has been checked against measurements.", "atoms_in_the_cell": {"Al": 8, "N": 12, "O": 37, "Si": 17, "Y": 6}, "shows_crystalline_order": false, "formation_energy_ev_per_atom": -2.639, "r2scan_gap_ev": 4.018, "hse06_gap_ev": 4.945, "relaxation": {"converged": true, "steps": 9, "energy_change_ev": -0.108, "largest_force_left_ev_per_angstrom": 0.026}, "structure_from_the_learned_potential": {"cubic_cell_side_angstrom": 10.068, "positions_angstrom": {"Al": [[7.108, 1.423, 3.71], [1.813, 3.337, 2.094], [8.219, 5.923, 1.215], [4.004, 9.248, 9.894], [4.754, 4.917, 7.374], [1.443, 0.106, 0.924], [2.327, 0.243, 7.399], [2.695, 8.276, 2.741]], "N": [[3.305, 3.769, 8.087], [0.384, 9.763, 2.323], [0.684, 1.193, 7.477], [6.817, 4.745, 6.911], [9.112, 5.264, 2.831], [1.825, 6.276, 8.725], [1.852, 8.403, 7.064], [4.641, 0.986, 1.496], [3.377, 1.403, 6.296], [5.307, 1.283, 4.175], [0.313, 6.398, 5.137], [8.267, 4.91, 9.664]], "O": [[8.04, 3.203, 1.425], [4.143, 4.01, 5.744], [2.736, 8.892, 1.021], [0.665, 3.854, 8.402], [1.912, 1.781, 1.007], [2.315, 4.175, 0.497], [5.516, 5.5, 8.898], [0.258, 9.116, 5.131], [4.101, 8.013, 8.669], [3.984, 6.969, 2.522], [7.877, 8.1, 5.846], [0.554, 9.656, 9.561], [2.962, 9.994, 3.431], [6.985, 2.788, 8.8], [5.869, 6.425, 4.12], [3.236, 0.468, 8.938], [8.827, 2.98, 6.784], [0.218, 2.812, 2.861], [7.29, 0.73, 2.074], [2.531, 7.707, 4.512], [6.572, 6.317, 1.607], [5.837, 9.429, 10.027], [1.839, 4.887, 3.219], [0.963, 7.225, 2.552], [5.344, 9.662, 6.429], [3.828, 6.354, 6.735], [6.224, 2.039, 6.484], [8.62, 8.08, 3.41], [8.536, 9.65, 8.238], [1.437, 3.229, 5.978], [5.842, 8.712, 2.489], [7.812, 3.059, 3.944], [2.965, 2.478, 3.217], [8.33, 0.486, 4.612], [7.75, 6.99, 8.267], [9.126, 7.498, 0.88], [9.186, 1.912, 9.588]], "Si": [[0.554, 5.867, 3.511], [7.099, 5.507, 8.521], [0.344, 2.827, 7.177], [2.932, 7.236, 7.844], [3.04, 3.052, 6.497], [9.745, 8.292, 2.207], [1.244, 7.811, 5.526], [2.014, 4.624, 8.975], [8.825, 3.56, 2.808], [7.221, 3.091, 7.159], [8.187, 3.194, 9.883], [4.009, 1.186, 3.079], [5.034, 1.046, 5.839], [6.011, 10.031, 1.513], [8.676, 9.008, 4.8], [5.632, 7.114, 2.625], [9.679, 0.63, 8.687]], "Y": [[9.91, 7.62, 8.776], [1.018, 1.01, 4.002], [7.861, 6.014, 5.067], [6.548, 8.788, 7.879], [3.707, 2.34, 9.981], [3.667, 5.767, 4.478]]}}, "structure_relaxed_by_dft": {"cubic_cell_side_angstrom": 10.068, "positions_angstrom": {"Al": [[7.092, 1.411, 3.694], [1.813, 3.341, 2.102], [8.201, 5.921, 1.208], [3.997, 9.224, 9.904], [4.782, 4.94, 7.39], [1.451, 0.102, 0.905], [2.339, 0.248, 7.4], [2.705, 8.261, 2.75]], "N": [[3.351, 3.802, 8.119], [0.34, 9.777, 2.272], [0.709, 1.203, 7.512], [6.828, 4.719, 6.911], [9.092, 5.259, 2.834], [1.848, 6.29, 8.747], [1.841, 8.389, 7.049], [4.61, 0.973, 1.51], [3.415, 1.416, 6.336], [5.304, 1.242, 4.18], [0.26, 6.414, 5.132], [8.268, 4.908, 9.655]], "O": [[8.008, 3.199, 1.411], [4.167, 4.015, 5.748], [2.728, 8.874, 1.033], [0.694, 3.864, 8.469], [1.883, 1.783, 0.996], [2.348, 4.175, 0.526], [5.576, 5.645, 8.851], [0.245, 9.122, 5.102], [4.095, 8.03, 8.641], [3.987, 6.954, 2.533], [7.826, 8.126, 5.805], [0.533, 9.635, 9.559], [2.927, 9.987, 3.437], [6.986, 2.773, 8.807], [5.893, 6.414, 4.096], [3.202, 0.443, 8.97], [8.859, 2.972, 6.843], [0.201, 2.818, 2.829], [7.272, 0.724, 2.062], [2.511, 7.678, 4.508], [6.561, 6.333, 1.572], [5.827, 9.418, 10.03], [1.826, 4.895, 3.244], [0.931, 7.234, 2.566], [5.342, 9.644, 6.452], [3.815, 6.35, 6.728], [6.262, 2.009, 6.485], [8.586, 8.093, 3.39], [8.52, 9.687, 8.212], [1.474, 3.279, 6.059], [5.818, 8.714, 2.49], [7.8, 3.046, 3.929], [2.933, 2.457, 3.23], [8.343, 0.498, 4.583], [7.864, 6.971, 8.164], [9.108, 7.491, 0.873], [9.211, 1.93, 9.585]], "Si": [[0.538, 5.872, 3.514], [7.151, 5.532, 8.481], [0.384, 2.844, 7.235], [2.931, 7.24, 7.83], [3.075, 3.07, 6.527], [9.718, 8.291, 2.198], [1.217, 7.812, 5.515], [2.053, 4.636, 9.013], [8.805, 3.549, 2.785], [7.24, 3.071, 7.167], [8.191, 3.19, 9.871], [3.991, 1.172, 3.096], [5.048, 1.026, 5.851], [5.989, 10.031, 1.509], [8.661, 9.016, 4.772], [5.631, 7.114, 2.613], [9.677, 0.629, 8.693]], "Y": [[9.954, 7.594, 8.788], [0.954, 0.981, 3.943], [7.877, 6.032, 5.089], [6.554, 8.765, 7.894], [3.687, 2.307, 9.988], [3.692, 5.771, 4.489]]}}, "run_times": ["a learned potential's quench at 7 K/ps in LAMMPS, 4 melts to a run, 4 runs (399 to 401 atoms): 3,061 to 3,170 s each on 4 vCPUs (Intel Xeon).", "a learned potential's quench of 6 small cells in LAMMPS (80 atoms): 251 s on 4 vCPUs (AMD EPYC).", "r²SCAN relaxation, 6 runs (80 to 83 atoms): 24 to 38 s each on 16 vCPUs (AMD EPYC, Intel Xeon).", "r²SCAN single point, 6 runs (80 to 83 atoms): 5 to 42 s each on 16 vCPUs (AMD EPYC, Intel Xeon).", "HSE06 single point, 6 runs (80 to 83 atoms): 13 to 46 s each on 16 vCPUs (AMD EPYC, Intel Xeon)."]}